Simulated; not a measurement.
{"property": "how strain changes a point defect's energies", "host": "wurtzite GaN", "formula": "GaN", "defect": "As on a site of Ga", "symbol": "As_Ga", "method": "Plane-wave PAW DFT, in a supercell of 156 sites with one k-point away from Γ, Gaussian smearing of 0.01 eV and no symmetry, at 0 K and without vibrations, dispersion or spin–orbit coupling. Each charge starts from its own lowest site, structure and spin, which a search of many sites, rebonded shapes and random moves had found in r²SCAN and HSE06, without strain. HSE06 relaxed the atoms to 0.005 eV/Å without strain, and to 0.01 at each strain of the series. DD-r²SCAN and r²SCAN each moved the atoms again, without strain. Each method has its own lattice and elastic constants, and its cutoff's middle is 510 eV in HSE06, 570 eV in DD-r²SCAN and 570 eV in r²SCAN. DD-r²SCAN is a dielectric-dependent global hybrid on r²SCAN, whose 18.4% of exact exchange is the inverse of r²SCAN's optical permittivity. G₀W₀ gives only the slope of the host's gap, on r²SCAN's orbitals and lattice and among 6×6×2 k-points, and warned that its gap or screening isn't converged. Each relaxed cell was searched for lower electronic states. A strained one starts from the unstrained structure and magnetic order, so another form may come lower under strain. Dipoles come from the stress less the perfect supercell's, averaged over the defect's own symmetry. Charged formation energies have Kumagai and Oba's correction, with r²SCAN's static permittivity and its slope in the strain. Their dipoles take the band edge's own slope, in place of the program's estimated offset.", "known_error": "Against measurements, and as a share of their mean size, HSE06 missed the volumes of 12 dopants in Si, Ge, GaAs and diamond by 20% on average, the pressure shifts of 16 levels in Si, Ge, GaAs and InP by 19%, and the traceless dipoles of 6 defects in Si and diamond by 26%, with every clear sign right. Most of those levels' shifts are largely the band's own. No other host was checked, and so no oxide or nitride.", "definitions": "Strain and stress are positive in tension. The conventional cell's a lies along x and its b in the plane of x and y, and tensors are listed as xx, yy, zz, yz, xz and xy. The elastic dipole is minus the formation energy's slope in the strain, with the atoms' chemical potentials fixed. The relaxation volume is that energy's slope in the pressure, where 1 Å³ is 6.24 meV/GPa. It's the crystal's change of volume at a fixed number of sites. An atom's listed neighbours are only its nearest, and may leave out bonds that are over about a tenth longer. A charged defect's values depend on where its electrons go, and have the Fermi level tied to the valence band's top unless they name the conduction band. Where a strain splits either edge, dipoles and slopes take its mean, while the series takes the highest valence state and the lowest conduction one. Under biaxial strain the crystal is a film on the named plane with a free face, and under uniaxial stress a bar along the named direction with free sides, both by linear elasticity. The values hold only for the printed form and its copies under the host's symmetry. Any form on an unlike site or along an unlike bond (basal instead of along c, or the reverse) wasn't strained, though it can lie close in energy and have slopes of the other sign.", "notes": [], "host_crystal": {"space_group": "P6_3mc", "a_b_c_Å": {"HSE06": [3.185, 3.185, 5.178], "DD-r²SCAN": [3.171, 3.171, 5.157], "r²SCAN": [3.184, 3.184, 5.184]}, "volume_per_atom_Å3": {"HSE06": 11.37, "DD-r²SCAN": 11.23, "r²SCAN": 11.38}, "bulk_modulus_GPa": {"HSE06": 199, "DD-r²SCAN": 209, "r²SCAN": 196}, "elastic_constants_in_HSE06_GPa": {"C11": 368, "C12": 134, "C13": 96, "C33": 402, "C44": 101, "C66": 117}, "band_gap_eV": {"HSE06": 3.22, "DD-r²SCAN": 3.81, "r²SCAN": 2.37}, "gap_under_pressure_meV_per_GPa": {"HSE06": 38.6, "DD-r²SCAN": 37.6, "r²SCAN": 35.7, "G₀W₀": 46.2}, "dipole_to_add_per_unit_charge_for_the_conduction_band_in_HSE06_eV": [5.9, 5.9, 11.2, 0.0, 0.0, 0.0]}, "states": [{"charge": 2, "net_spin_μB": 0, "structure_in_HSE06": {"point_group_within_0.1_Å": "3m", "in_words": "One As has 4 N at 1.82 to 1.83 Å, and lies on a site of Ga, which in the perfect crystal has 4 neighbours at a mean 1.95 Å.", "nearest_atoms_Å": ["As 0.00 0.00 0.00", "N -1.49 0.86 -0.60", "N 1.49 0.86 -0.60", "N 0.00 -1.72 -0.60", "N 0.00 0.00 1.83"]}, "Bader_charges_and_volumes_in_HSE06": "As +2.30 e and 8.9 Å³; the perfect host's Ga +1.69 e and 9.1 Å³; the perfect host's N -1.69 e and 13.7 Å³", "elastic_dipole_eV": {"HSE06": [2.1, 2.1, -3.5, 0.0, 0.0, 0.0], "DD-r²SCAN": [2.3, 2.3, -3.6, 0.0, 0.0, 0.0], "r²SCAN": [3.3, 3.3, -2.8, 0.0, 0.0, 0.0]}, "relaxation_volume_Å3": {"HSE06": 0.2, "DD-r²SCAN": 0.2, "r²SCAN": 1.0}, "relaxation_volume_with_the_Fermi_level_at_the_conduction_band_Å3": {"HSE06": 12.6, "DD-r²SCAN": 12.3, "r²SCAN": 12.4}, "slopes_of_the_formation_energy": {"meV_per_%_of_biaxial_strain": {"(0 0 1)": {"HSE06": -59, "DD-r²SCAN": -63, "r²SCAN": -78}}, "meV_per_%_of_strain_under_uniaxial_stress": {"[1 0 0]": {"HSE06": -20, "DD-r²SCAN": -21, "r²SCAN": -26}}}}, {"charge": 0, "net_spin_μB": 0, "structure_in_HSE06": {"point_group_within_0.1_Å": "3m", "in_words": "One As has 3 N at 1.92 Å, and lies on a site of Ga, which in the perfect crystal has 4 neighbours at a mean 1.95 Å. The host's other largest moves are N by 0.82 Å.", "nearest_atoms_Å": ["As 0.00 0.00 0.00", "N -1.53 0.89 -0.74", "N 1.53 0.89 -0.74", "N 0.00 -1.77 -0.75", "N 0.01 0.00 2.75"]}, "Bader_charges_and_volumes_in_HSE06": "As +1.42 e and 14.1 Å³", "elastic_dipole_eV": {"HSE06": [3.2, 3.2, 15.3, 0.0, 0.0, 0.0], "DD-r²SCAN": [3.3, 3.3, 16.0, 0.0, 0.0, 0.0], "r²SCAN": [3.7, 3.7, 15.3, 0.0, 0.0, 0.0]}, "relaxation_volume_Å3": {"HSE06": 5.8, "DD-r²SCAN": 5.8, "r²SCAN": 6.1}, "slopes_of_the_formation_energy": {"meV_per_%_of_biaxial_strain": {"(0 0 1)": {"HSE06": 10, "DD-r²SCAN": 11, "r²SCAN": -1}}, "meV_per_%_of_strain_under_uniaxial_stress": {"[1 0 0]": {"HSE06": 3, "DD-r²SCAN": 4, "r²SCAN": 0}}}}], "levels": [{"transition": "(+2/0)", "above_the_valence_band_eV": {"HSE06": 2.73, "DD-r²SCAN": 2.99, "r²SCAN": 2.09}, "growth_of_its_distance_from_the_valence_band_meV_per_GPa": {"HSE06": 18, "DD-r²SCAN": 17, "r²SCAN": 16}, "growth_of_its_distance_from_the_conduction_band_meV_per_GPa": {"HSE06": 21, "DD-r²SCAN": 20, "r²SCAN": 20}}], "agreement_of_the_methods": "Each of the defect's volumes and slopes has 3 methods. Of the 8 that aren't close to zero, they differ on the sign of 1 (the biaxial slope for the charge 0 on (0 0 1)), and their range is a median 16% of the largest size. They agree on the order of the charges' volumes.", "series_in_HSE06": {"hydrostatic_pressure": {"volume_change_%": [-1.5, 0.0, 1.5], "pressure_GPa": [3.09, 0.0, -2.88], "band_gap_eV": [3.341, 3.225, 3.11], "charge_+2": {"change_in_formation_energy_meV": [3, 0, -4], "the_same_at_the_conduction_band_meV": [235, 0, -234], "mean_distance_from_As_to_its_4_nearest_N_Å": [1.815, 1.822, 1.83]}, "charge_0": {"change_in_formation_energy_meV": [108, 0, -108], "mean_distance_from_As_to_its_3_nearest_N_Å": [1.911, 1.919, 1.926]}, "(+2/0)_above_the_valence_band_eV": [2.784, 2.731, 2.679]}, "biaxial_strain_on_(0 0 1)": {"strain_%": [-2.0, -1.0, 0.0, 1.0, 2.0], "stress_GPa": [-9.77, -4.71, 0.0, 4.37, 8.4], "volume_change_per_unit_strain": 1.52, "band_gap_eV": [3.321, 3.282, 3.225, 3.094, 2.944], "rise_of_the_valence_top_beyond_its_mean_slope_meV": [15, 4, 0, 62, 137], "charge_+2": {"change_in_formation_energy_meV": [140, 65, 0, 61, 142], "the_same_at_the_conduction_band_meV": [332, 179, 0, -201, -420], "mean_distance_from_As_to_its_4_nearest_N_Å": [1.808, 1.815, 1.822, 1.829, 1.836]}, "charge_0": {"change_in_formation_energy_meV": [-32, -13, 0, 6, 4], "mean_distance_from_As_to_its_3_nearest_N_Å": [1.893, 1.906, 1.919, 1.932, 1.947]}, "(+2/0)_above_the_valence_band_eV": [2.645, 2.692, 2.731, 2.704, 2.662]}, "uniaxial_stress_along_[1 0 0]": {"strain_%": [-1.0, 0.0, 1.0], "stress_GPa": [-3.15, 0.0, 3.02], "volume_change_per_unit_strain": 0.52, "band_gap_eV": [3.206, 3.225, 3.166], "rise_of_the_valence_top_beyond_its_mean_slope_meV": [39, 0, 36], "charge_+2": {"change_in_formation_energy_meV": [97, 0, 50], "the_same_at_the_conduction_band_meV": [59, 0, -68], "mean_distance_from_As_to_its_4_nearest_N_Å": [1.82, 1.822, 1.825]}, "charge_0": {"change_in_formation_energy_meV": [-5, 0, 1], "mean_distance_from_As_to_its_3_nearest_N_Å": [1.914, 1.919, 1.923]}, "(+2/0)_above_the_valence_band_eV": [2.68, 2.731, 2.707]}}, "run_times": ["HSE06 relaxation and search for lower states of the perfect supercell, in the DFT code (156 atoms): 30 s on one H200.", "HSE06 relaxation and search for lower states, in the DFT code, 2 runs (156 atoms): 30 to 34 s each on one H200.", "HSE06 relaxations and searches for lower states under strain of the perfect supercell, in the DFT code, 3 runs (156 atoms): 46 to 88 s each on one H200.", "HSE06 relaxations and searches for lower states under strain, in the DFT code, 2 runs (156 atoms): 214 to 224 s each on one H200.", "DD-r²SCAN relaxation and search for lower states of the perfect supercell, in the DFT code (156 atoms): 40 s on one H200.", "DD-r²SCAN relaxation and search for lower states, in the DFT code, 2 runs (156 atoms): 43 to 51 s each on one H200.", "r²SCAN relaxation and search for lower states of the perfect supercell, in the DFT code (156 atoms): 181 s on 8 vCPUs (AMD EPYC).", "r²SCAN relaxation and search for lower states, in the DFT code, 2 runs (156 atoms): 236 to 321 s each on 8 vCPUs (AMD EPYC)."]}